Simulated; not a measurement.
{"formula": "SrTaF6", "space_group": "R-3m", "property": "altermagnetism and spin splitting", "method": {"name": "r²SCAN", "program": "dft", "known_error": "Its classing of a given order agreed with a second analysis for all 137 antiferromagnets in our tests, so it is as sure as the calculated order and structure."}, "notes": ["These values belong to the calculated collinear order, which may well not be the real one, and another order would have others.", "The values leave out spin–orbit coupling.", "The remaining notes are on the crystal's structure and ground state.", "With spin–orbit coupling a gap in r²SCAN is usually too narrow, so it needn't be nearer the real one than the gap without.", "The magnetic orders were compared without spin–orbit coupling, which is strong on Ta, and can change which is lowest.", "r²SCAN can choose the wrong magnetic order, or give one to a crystal that really has none."], "caution": "The crystal's structure or ground state is in some doubt; see the notes after the results.", "values": {"is_altermagnet": false, "largest_spin_moment_within_a_sphere_μB": 0.39}, "structure": {"cell": {"a": 6.412, "c": 14.195}, "sites": [["Sr", "3a", 0, 0, 0], ["Ta", "3b", 0, 0, 0.5], ["F", "18h", 0.1536, 0.8464, 0.5711]], "relaxed_in": "r²SCAN", "starting_structure": "a guess, made by putting other elements into a known structure and scaling its cell"}, "ground_state": {"method": "r²SCAN", "program": "dft", "energy_above_hull_meV_per_atom": 143, "magnetic_order": "antiferromagnetic", "kind_of_order_is_decided_in_this_method": false}, "notes_on_the_results": {"notes": ["In the calculated order, spins are opposed in 1/3 of the Ta–Ta pairs at 6.01 Å and in 2/3 at 6.41 Å. The real crystal's pattern can be another.", "It isn't an altermagnet, since a translation takes one spin's atoms to the other's, which makes the two spins' bands the same at every k-point. None of the orders that were searched is one.", "The remaining notes are on the crystal's structure and ground state.", "The crystal's relaxation began in space group Fm-3m with 8 atoms in the primitive cell, and didn't keep that symmetry.", "The magnetic order is undecided, since the lowest states are too close to rank with confidence.", "The gap depends on the order: in r²SCAN and on the same k-points, another state, with a net moment of 1.0 μB per formula unit, has a gap that is 0.08 eV narrower.", "Without a U, the gap in r²SCAN of a compound with moments on an open d shell can be several times too narrow."]}}